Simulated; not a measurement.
{"material": "P4/mmm FeNi(101) on P6₃/mmc Al₅C₃N(0001)", "family": "metals on semiconductors and insulators", "design": {"substrate": "Al5C3N", "film": "FeNi", "fit": 1}, "method": "One abrupt interface between two stoichiometric slabs in vacuum, at 0 K, with the film strained to the substrate. Indices are on the axes of each space group's standard setting. Each crystal was relaxed beforehand in r²SCAN+rVV10 in VASP. The learned potential PET-MAD ranked its faces and endings, and with D3 chose the arrangement, and but for magnetic metals and some other magnets set the film's thinning and inner displacements and each slab's far face, which DFT holds as they are. r²SCAN+rVV10 in our DFT code (PAW, 480 eV, dipole correction) relaxed up to 6 Å on each side of the interface, and the same atoms of each slab alone, for up to three pairs of endings. The values are those of the pair with the highest work of separation less the cost of its two cuts, which is the potential's less what the bare slabs gain in DFT. Band edges are those of the unstrained bulk crystals in HSE06, plus any spin–orbit shift from r²SCAN in VASP, lined up by the atoms' potentials in each slab's middle, and followed to the interface along any field there.", "check_against_measurements": {"summary": "The barriers were compared with published measurements on 249 pairs, whatever face was measured and with a pair's two barriers related by its measured gap, and were 0.45 eV off for electrons and 0.53 for holes (root mean square), with the largest misses on wide gaps. Their differences between two substrates under one metal beat predicting none, though for electrons only narrowly without the gaps of over 5 eV, but those between two metals on one substrate didn't: they were 0.44 eV off against 0.38, though 70% of those measured at 0.2 eV or more had the right sign. The works were compared with those of 62 pairs, mostly from liquid drops on ceramics or glass and then raised by 28% (the median by which the solid metals' calculated surface energies exceed their liquids' measured surface tensions), and were 0.76 J/m² too high on average, most of all on nitrides, SiC and diamond, and their differences were worse than predicting none (1.04 against 0.54 J/m²). The dipole is unchecked. Where two metals' barriers were calculated to differ by 0.65 eV or more, the measured difference was typically a third of that, so a ranking of metals is the calculation's, and may not hold in real contacts. The 25 electron barriers that were calculated at 0.6 eV or less, with 1.5 eV or more for holes, were 0.5 eV too low on average. About a fifth of the library was added after this comparison: most of its magnets, ordered alloys and semimetals, every crystal of over 24 atoms, and those with Pr, Nd or a noble gas. Eleven electron barriers with those metals, seven of them Cr's, were then 0.77 eV off, or 0.43 without Cr on BN, which was 2.2 eV too low. Three more were stopped unfinished.", "properties": {"electron barrier": {"bar": "missed, with an error in a change of substrate of 0.63 eV, against a bar of 0.40 and 1.31 for predicting no change", "least_change_taken_as_resolved": "0.65 eV"}, "hole barrier": {"bar": "missed, with an error in a change of substrate of 0.80 eV, against a bar of 0.40 and 1.71 for predicting no change", "least_change_taken_as_resolved": "0.8 eV"}}, "failed": {"a barrier's change between two metals on one substrate": "an error of 0.44 eV, against a bar of 0.40 and 0.38 for predicting no change", "work of separation": "an error in a change of 1.04 J/m², against a bar of 0.45 and 0.54 for predicting no change"}}, "known_limit": "Against measurements of liquid metals on crystals with a gap, this method's works of separation did worse than predicting no change. They are those of ideal, clean faces, and can be many times the measured ones, above all on diamond, SiC and nitrides.", "warnings": ["r²SCAN often makes a magnetic metal's moments too large, as it may FeNi's.", "Nothing tests how far the two crystals would react in time, or whether this interface could be grown. Other faces, endings or oxygen contents can give very different values."], "substrate": {"formula": "Al5C3N", "space_group": "P6_3/mmc", "lattice_lengths_A": [3.322, 3.322, 20.757], "face": "(0001)", "cells_in_the_ending": 1, "outer_planes_before_relaxing": "AlC, Al at 2.2 Å", "on_the_relaxed_bare_face": "each element's outermost atom lies at a depth of 0.0 Å for Al, 0.2 Å for C and 8.4 Å for N", "hse06_gap_eV": 2.3, "r2scan_rvv10_gap_without_spin_orbit_coupling_eV": 1.8, "spin_orbit_coupling_included": false, "bare_ionisation_energy_eV": 4.83, "bare_electron_affinity_eV": 2.53}, "film": {"formula": "FeNi", "space_group": "P4/mmm", "lattice_lengths_A": [2.498, 2.498, 3.536], "face": "(101)", "cells_in_the_ending": 1, "outer_planes_before_relaxing": "FeNi, FeNi at 2.0 Å", "on_the_relaxed_bare_face": "each element's outermost atom lies at a depth of 0.0 Å for Fe and 0.0 Å for Ni", "note": "The lattice lengths are the unstrained crystal's, and the bare levels the strained film's.", "bare_work_function_eV": 4.93}, "fit": "6 cells of FeNi(101) on 7 of Al₅C₃N(0001), with [1-3-1] along [5-4-10], in 66.9 Å² and 198 atoms; the film is strained by +1.6% and +1.5% in the plane and −1.7% along its normal", "values": {"electron_barrier_eV": 0.71, "hole_barrier_eV": 1.59, "work_of_separation_J_per_m2": 1.92, "shortest_distance_across_A": 2.2, "interface_dipole_eV": 1.69}, "standard_errors": {}, "definitions": {"electron_barrier_eV": "The substrate's conduction edge less the Fermi level.", "hole_barrier_eV": "The Fermi level less the substrate's valence edge.", "work_of_separation_J_per_m2": "The energy to part the interface into two relaxed slabs, with the film still strained.", "shortest_distance_across_A": "The shortest distance between an atom of the substrate and one of the film.", "interface_dipole_eV": "How far joining raises the film's levels against the substrate's, from where a common vacuum level puts them."}, "search": ["the learned potential PET-MAD, with D3's dispersion, relaxed 32 placings of 2 pairs of endings, and has a work of separation of 1.94 J/m² for this one", "Al₅C₃N ends, before relaxing and in one cell of its face, in AlC, Al at 2.2 Å", "FeNi ends, before relaxing and in one cell of its face, in FeNi, FeNi at 2.0 Å", "FeNi's (101) is (111) on the fcc-like axes that are often used for it", "the potential has no spin, and was given Cr in place of Fe", "in the search, magnetic FeNi kept its bulk's structure throughout"], "other_endings": ["in the same DFT with Al₅C₃N ending in AlN, AlC at 2.1 Å, which ranks 0.63 J/m² behind: electron barrier 0.66 eV, hole barrier 1.64 eV, dipole +1.31 eV and work of separation 1.28 J/m², with a bare ionisation energy of 5.27 eV for Al₅C₃N and Ni–N nearest across (its joined cell's furthest atom, of Ni, moved 0.33 Å)"], "bonding": "shortest distance across 2.20 Å (Ni–C, the film's atom first); contacts within 1.17 times their covalent radii and 0.7 Å of both atoms' shortest: Ni–C 1.5 per nm² at 2.20 Å, Fe–C 3.0 per nm² at 2.20–2.27 Å, Ni–Al 13.5 per nm² at 2.35–2.75 Å, Fe–Al 14.9 per nm² at 2.48–2.89 Å", "magnetism": ["bulk FeNi is ferromagnetic, with 2.9 µB on Fe and 0.7 µB on Ni and 3.5 µB for each formula unit, which came lowest from 10 collinear starts in VASP's r²SCAN before it was relaxed, by 135 meV for each magnetic atom; longer and non-collinear orders weren't tried, and the real crystal's may differ", "in our DFT code's spheres, which differ from VASP's, its magnetic atoms nearest the interface have 2.9 to 3.0 µB on Fe and 0.7 to 0.8 µB on Ni, against 3.1 µB on Fe and 0.8 µB on Ni at the bare face; inside the slab they have 2.9 to 3.0 µB on Fe and 0.8 µB on Ni", "with spins started as in the bulk, the joined cell has 129.4 µB, and its parts 129.4"], "moments_of_the_structures_atoms_bohr_magnetons": [-0.0, -0.0, 0.0, -0.0, 0.0, 0.0, 0.0, -0.0, -0.0, -0.0, -0.0, -0.0, -0.0, -0.0, -0.0, 0.0, 0.05, -0.01, -0.0, 0.0, -0.0, -0.0, -0.0, 0.0, -0.0, 0.0, -0.0, 0.0, -0.0, -0.0, 0.0, 0.0, -0.0, 0.0, 0.03, -0.01, -0.0, 0.0, -0.0, -0.0, -0.0, 0.0, -0.0, -0.0, -0.0, 0.0, -0.0, -0.0, 0.0, 0.0, 0.0, 0.0, 0.02, -0.01, 0.0, 0.0, 0.0, -0.0, -0.0, 0.0, -0.0, -0.0, -0.0, 0.0, -0.0, -0.0, 0.0, 0.0, 0.0, 0.0, 0.05, -0.01, 0.0, 0.0, -0.0, -0.0, -0.0, 0.0, -0.0, -0.0, -0.0, 0.0, 0.0, -0.0, 0.0, 0.0, -0.01, 0.0, 0.01, -0.01, -0.0, 0.0, -0.0, -0.0, -0.0, 0.0, -0.0, -0.0, -0.0, 0.0, -0.0, -0.0, 0.0, 0.0, 0.0, 0.0, 0.03, -0.01, 0.0, 0.0, 0.0, 0.0, 0.0, 0.0, -0.0, -0.0, -0.0, 0.0, -0.0, -0.0, 0.0, 0.0, 0.0, 0.0, 0.02, -0.0, 3.13, 0.81, 2.95, 0.79, 2.97, 0.79, 2.98, 0.77, 3.05, 0.86, 3.0, 0.72, 3.13, 0.8, 2.96, 0.8, 2.95, 0.77, 2.99, 0.8, 2.95, 0.82, 2.96, 0.77, 3.12, 0.8, 2.95, 0.8, 2.95, 0.77, 2.96, 0.81, 2.89, 0.86, 2.92, 0.74, 3.12, 0.81, 2.95, 0.79, 2.96, 0.78, 3.0, 0.76, 2.99, 0.86, 2.95, 0.84, 3.13, 0.8, 2.95, 0.79, 2.94, 0.77, 2.95, 0.8, 2.89, 0.8, 2.89, 0.68, 3.13, 0.81, 2.95, 0.79, 2.97, 0.76, 3.0, 0.76, 3.05, 0.86, 2.87, 0.71], "structure": {"cell_A": [[-1.661, 8.631, 0.0], [-6.645, -5.754, 0.0], [0.0, 0.0, 44.8]], "symbols": "Al N Al C Al C Al C Al Al N Al C Al C Al C Al Al N Al C Al C Al C Al Al N Al C Al C Al C Al Al N Al C Al C Al C Al Al N Al C Al C Al C Al Al N Al C Al C Al C Al Al N Al C Al C Al C Al Al N Al C Al C Al C Al Al N Al C Al C Al C Al Al N Al C Al C Al C Al Al N Al C Al C Al C Al Al N Al C Al C Al C Al Al N Al C Al C Al C Al Fe Ni Fe Ni Fe Ni Fe Ni Fe Ni Fe Ni Fe Ni Fe Ni Fe Ni Fe Ni Fe Ni Fe Ni Fe Ni Fe Ni Fe Ni Fe Ni Fe Ni Fe Ni Fe Ni Fe Ni Fe Ni Fe Ni Fe Ni Fe Ni Fe Ni Fe Ni Fe Ni Fe Ni Fe Ni Fe Ni Fe Ni Fe Ni Fe Ni Fe Ni Fe Ni Fe Ni", "substrate_atoms": 126, "positions_from_the_learned_potential_A": [[-3.32, -1.92, 7.07], [-4.98, -2.88, 6.93], [-4.98, -2.88, 8.96], [-3.32, -1.92, 9.28], [-3.32, -1.92, 11.19], [-4.98, -2.88, 12.18], [-4.98, -0.96, 13.17], [-4.98, -0.96, 15.09], [-4.98, -2.88, 15.38], [-4.98, -0.96, 17.37], [-4.98, -2.88, 17.37], [-4.98, -2.88, 19.36], [-4.98, -0.96, 19.65], [-4.98, -0.97, 21.56], [-4.99, -2.86, 22.58], [-3.32, -1.92, 23.56], [-3.36, -1.97, 25.53], [-5.01, -3.0, 25.57], [-4.98, 0.96, 7.07], [-6.64, -0.0, 6.93], [-6.64, -0.0, 8.96], [-4.98, 0.96, 9.28], [-4.98, 0.96, 11.19], [-6.64, 0.0, 12.18], [-6.64, 1.92, 13.17], [-6.64, 1.92, 15.09], [-6.64, 0.0, 15.38], [-6.64, 1.92, 17.37], [-6.64, 0.0, 17.37], [-6.64, 0.0, 19.36], [-6.64, 1.92, 19.65], [-6.64, 1.88, 21.55], [-6.65, -0.0, 22.65], [-4.9, 0.97, 23.52], [-4.93, 0.93, 25.47], [-6.64, 0.07, 25.4], [-1.66, 0.96, 7.07], [-3.32, -0.0, 6.93], [-3.32, -0.0, 8.96], [-1.66, 0.96, 9.28], [-1.66, 0.96, 11.19], [-3.32, 0.0, 12.18], [-3.32, 1.92, 13.17], [-3.32, 1.92, 15.09], [-3.32, 0.0, 15.38], [-3.32, 1.92, 17.37], [-3.32, 0.0, 17.37], [-3.32, 0.0, 19.36], [-3.32, 1.92, 19.65], [-3.32, 1.94, 21.55], [-3.32, -0.01, 22.55], [-1.66, 0.95, 23.51], [-1.67, 0.95, 25.41], [-3.26, -0.06, 25.76], [-3.32, 3.83, 7.07], [-4.98, 2.87, 6.93], [-4.98, 2.87, 8.96], [-3.32, 3.83, 9.28], [-3.32, 3.84, 11.19], [-4.98, 2.88, 12.18], [-4.98, 4.8, 13.17], [-4.98, 4.8, 15.09], [-4.98, 2.88, 15.38], [-4.98, 4.8, 17.37], [-4.98, 2.88, 17.37], [-4.98, 2.88, 19.36], [-4.98, 4.8, 19.65], [-4.95, 4.8, 21.56], [-4.96, 2.87, 22.54], [-3.34, 3.84, 23.6], [-3.35, 3.84, 25.6], [-5.03, 2.84, 25.71], [-6.64, 3.83, 7.07], [-8.3, 2.87, 6.93], [-8.3, 2.87, 8.96], [-6.64, 3.83, 9.28], [-6.64, 3.84, 11.19], [0.0, 0.0, 12.18], [-6.64, -3.84, 13.17], [-6.64, -3.84, 15.09], [0.0, 0.0, 15.38], [-6.64, -3.84, 17.37], [0.0, 0.0, 17.37], [0.0, 0.0, 19.36], [-6.64, -3.84, 19.65], [-6.66, -3.83, 21.55], [-0.02, 0.0, 22.5], [-6.65, 3.8, 23.42], [-6.63, 3.79, 25.29], [-6.63, -5.66, 25.75], [-6.64, -1.92, 7.07], [-1.66, 2.87, 6.93], [-1.66, 2.87, 8.96], [-6.64, -1.92, 9.28], [-6.64, -1.92, 11.19], [-1.66, 2.88, 12.18], [-1.66, 4.8, 13.17], [-1.66, 4.8, 15.09], [-1.66, 2.88, 15.38], [-1.66, 4.8, 17.37], [-1.66, 2.88, 17.37], [-1.66, 2.88, 19.36], [-1.66, 4.8, 19.65], [-1.67, 4.79, 21.58], [-1.67, 2.89, 22.6], [-6.66, -1.95, 23.56], [-6.63, -1.89, 25.62], [-1.68, 2.84, 25.75], [-1.66, 6.71, 7.07], [-3.32, 5.75, 6.93], [-3.32, 5.75, 8.96], [-1.66, 6.71, 9.28], [-1.66, 6.71, 11.19], [-3.32, 5.75, 12.18], [-1.66, -0.96, 13.17], [-1.66, -0.96, 15.09], [-3.32, 5.75, 15.38], [-1.66, -0.96, 17.37], [-3.32, 5.75, 17.37], [-3.32, 5.75, 19.36], [-1.66, -0.96, 19.65], [-1.67, -0.95, 21.54], [-3.33, 5.75, 22.61], [-1.72, 6.79, 23.54], [-1.65, 6.79, 25.48], [-3.29, 5.81, 25.79], [-6.1, 3.58, 37.87], [-0.28, 0.22, 37.87], [-7.2, 2.62, 35.87], [-4.71, -3.61, 35.87], [-1.66, 7.42, 33.86], [-5.82, -4.57, 33.86], [-6.09, 3.58, 31.86], [-0.28, 0.23, 31.86], [-7.2, 2.63, 29.85], [-4.71, -3.61, 29.85], [-1.66, 7.42, 27.85], [-5.81, -4.57, 27.85], [-2.77, 6.46, 37.87], [-3.6, -2.65, 37.87], [-3.88, 5.5, 35.87], [-1.39, -0.73, 35.87], [-4.99, 4.54, 33.86], [-2.49, -1.69, 33.86], [-2.77, 6.46, 31.86], [-3.6, -2.65, 31.86], [-3.88, 5.5, 29.85], [-1.38, -0.73, 29.85], [-4.98, 4.55, 27.85], [-2.49, -1.69, 27.85], [-4.43, 1.66, 37.87], [-6.93, 1.18, 37.87], [-5.54, 0.7, 35.87], [-4.71, 3.1, 35.87], [-6.65, -0.25, 33.86], [-5.82, 2.14, 33.86], [-4.43, 1.67, 31.86], [-6.92, 1.19, 31.86], [-5.54, 0.71, 29.85], [-4.71, 3.11, 29.85], [-6.64, -0.25, 27.85], [-5.81, 2.15, 27.85], [-1.11, 4.54, 37.87], [-3.6, 4.06, 37.87], [-2.22, 3.58, 35.87], [-1.39, 5.98, 35.87], [-3.32, 2.62, 33.86], [-2.49, 5.02, 33.86], [-1.11, 4.54, 31.86], [-3.6, 4.06, 31.86], [-2.21, 3.58, 29.85], [-1.38, 5.98, 29.85], [-3.32, 2.63, 27.85], [-2.49, 5.02, 27.85], [-2.77, -0.26, 37.87], [-5.27, -0.74, 37.87], [-3.88, -1.21, 35.87], [-3.05, 1.18, 35.87], [-4.99, -2.17, 33.86], [-4.16, 0.23, 33.86], [-2.77, -0.25, 31.86], [-5.26, -0.73, 31.86], [-3.88, -1.21, 29.85], [-3.05, 1.19, 29.85], [-4.98, -2.17, 27.85], [-4.15, 0.23, 27.85], [-6.1, -3.13, 37.87], [-1.94, 2.14, 37.87], [-0.56, 1.66, 35.87], [-6.37, -1.69, 35.87], [-1.66, 0.71, 33.86], [-0.83, 3.1, 33.86], [-6.09, -3.13, 31.86], [-1.94, 2.15, 31.86], [-0.55, 1.67, 29.85], [-6.37, -1.69, 29.85], [-1.66, 0.71, 27.85], [-0.83, 3.11, 27.85]], "relaxed_positions_A": [[-3.32, -1.92, 7.07], [-4.98, -2.88, 6.93], [-4.98, -2.88, 8.96], [-3.32, -1.92, 9.28], [-3.32, -1.92, 11.19], [-4.98, -2.88, 12.18], [-4.98, -0.96, 13.17], [-4.98, -0.96, 15.09], [-4.98, -2.88, 15.38], [-4.98, -0.96, 17.37], [-4.98, -2.88, 17.37], [-4.98, -2.88, 19.36], [-4.98, -0.96, 19.65], [-4.98, -0.97, 21.57], [-4.98, -2.87, 22.55], [-3.32, -1.91, 23.6], [-3.32, -1.94, 25.54], [-5.01, -2.91, 25.77], [-4.98, 0.96, 7.07], [-6.64, -0.0, 6.93], [-6.64, -0.0, 8.96], [-4.98, 0.96, 9.28], [-4.98, 0.96, 11.19], [-6.64, 0.0, 12.18], [-6.64, 1.92, 13.17], [-6.64, 1.92, 15.09], [-6.64, 0.0, 15.38], [-6.64, 1.92, 17.37], [-6.64, 0.0, 17.37], [-6.64, 0.0, 19.36], [-6.64, 1.92, 19.65], [-6.64, 1.91, 21.56], [-6.64, -0.01, 22.56], [-4.98, 0.96, 23.57], [-4.99, 0.98, 25.49], [-6.64, 0.01, 25.76], [-1.66, 0.96, 7.07], [-3.32, -0.0, 6.93], [-3.32, -0.0, 8.96], [-1.66, 0.96, 9.28], [-1.66, 0.96, 11.19], [-3.32, 0.0, 12.18], [-3.32, 1.92, 13.17], [-3.32, 1.92, 15.09], [-3.32, 0.0, 15.38], [-3.32, 1.92, 17.37], [-3.32, 0.0, 17.37], [-3.32, 0.0, 19.36], [-3.32, 1.92, 19.65], [-3.33, 1.93, 21.57], [-3.33, -0.0, 22.58], [-1.69, 0.94, 23.57], [-1.66, 0.92, 25.49], [-3.35, -0.02, 25.9], [-3.32, 3.83, 7.07], [-4.98, 2.87, 6.93], [-4.98, 2.87, 8.96], [-3.32, 3.83, 9.28], [-3.32, 3.84, 11.19], [-4.98, 2.88, 12.18], [-4.98, 4.8, 13.17], [-4.98, 4.8, 15.09], [-4.98, 2.88, 15.38], [-4.98, 4.8, 17.37], [-4.98, 2.88, 17.37], [-4.98, 2.88, 19.36], [-4.98, 4.8, 19.65], [-4.97, 4.81, 21.57], [-4.97, 2.88, 22.55], [-3.32, 3.84, 23.59], [-3.31, 3.84, 25.56], [-5.01, 2.9, 25.77], [-6.64, 3.83, 7.07], [-8.3, 2.87, 6.93], [-8.3, 2.87, 8.96], [-6.64, 3.83, 9.28], [-6.64, 3.84, 11.19], [0.0, 0.0, 12.18], [-6.64, -3.84, 13.17], [-6.64, -3.84, 15.09], [0.0, 0.0, 15.38], [-6.64, -3.84, 17.37], [0.0, 0.0, 17.37], [0.0, 0.0, 19.36], [-6.64, -3.84, 19.65], [-6.66, -3.84, 21.57], [-0.0, -0.0, 22.54], [-6.63, 3.85, 23.5], [-6.64, 3.85, 25.38], [-6.6, -5.73, 25.64], [-6.64, -1.92, 7.07], [-1.66, 2.87, 6.93], [-1.66, 2.87, 8.96], [-6.64, -1.92, 9.28], [-6.64, -1.92, 11.19], [-1.66, 2.88, 12.18], [-1.66, 4.8, 13.17], [-1.66, 4.8, 15.09], [-1.66, 2.88, 15.38], [-1.66, 4.8, 17.37], [-1.66, 2.88, 17.37], [-1.66, 2.88, 19.36], [-1.66, 4.8, 19.65], [-1.66, 4.79, 21.57], [-1.67, 2.87, 22.58], [-6.64, -1.93, 23.57], [-6.65, -1.93, 25.5], [-1.65, 2.84, 25.8], [-1.66, 6.71, 7.07], [-3.32, 5.75, 6.93], [-3.32, 5.75, 8.96], [-1.66, 6.71, 9.28], [-1.66, 6.71, 11.19], [-3.32, 5.75, 12.18], [-1.66, -0.96, 13.17], [-1.66, -0.96, 15.09], [-3.32, 5.75, 15.38], [-1.66, -0.96, 17.37], [-3.32, 5.75, 17.37], [-3.32, 5.75, 19.36], [-1.66, -0.96, 19.65], [-1.66, -0.95, 21.57], [-3.32, 5.75, 22.58], [-1.65, 6.71, 23.53], [-1.63, 6.74, 25.45], [-3.27, 5.77, 25.81], [-5.55, 3.41, 37.99], [0.26, 0.06, 37.99], [-6.66, 2.46, 35.98], [-4.17, -3.78, 35.98], [-1.12, 7.25, 33.98], [-5.27, -4.74, 33.98], [-5.59, 3.37, 31.95], [0.24, 0.06, 31.88], [-6.75, 2.45, 29.76], [-4.24, -3.86, 29.91], [-1.37, 7.12, 27.67], [-5.2, -4.77, 27.57], [-2.23, 6.29, 37.99], [-3.06, -2.82, 37.99], [-3.34, 5.33, 35.98], [-0.84, -0.9, 35.98], [-4.44, 4.38, 33.98], [-1.95, -1.86, 33.98], [-2.3, 6.3, 31.92], [-3.1, -2.87, 31.97], [-3.41, 5.32, 29.88], [-0.89, -0.86, 29.8], [-4.44, 4.33, 27.91], [-2.11, -1.8, 27.91], [-3.89, 1.5, 37.99], [-6.38, 1.02, 37.99], [-5.0, 0.54, 35.98], [-4.17, 2.94, 35.98], [-6.1, -0.42, 33.98], [-5.27, 1.98, 33.98], [-3.9, 1.49, 31.97], [-6.45, 1.02, 31.96], [-5.06, 0.55, 30.08], [-4.26, 2.89, 29.93], [-6.11, -0.46, 28.19], [-5.36, 1.77, 27.84], [-0.57, 4.37, 37.99], [-3.06, 3.89, 37.99], [-1.68, 3.42, 35.98], [-0.84, 5.81, 35.98], [-2.78, 2.46, 33.98], [-1.95, 4.86, 33.98], [-0.63, 4.38, 31.95], [-3.1, 3.88, 31.93], [-1.7, 3.4, 29.89], [-0.94, 5.84, 29.92], [-2.96, 2.43, 28.02], [-1.99, 4.8, 27.9], [-2.23, -0.42, 37.99], [-4.72, -0.9, 37.99], [-3.34, -1.38, 35.98], [-2.51, 1.02, 35.98], [-4.44, -2.34, 33.98], [-3.61, 0.06, 33.98], [-2.23, -0.42, 31.96], [-4.76, -0.92, 32.0], [-3.36, -1.41, 30.06], [-2.48, 1.05, 29.98], [-4.38, -2.34, 28.1], [-3.69, 0.03, 28.23], [-5.55, -3.3, 37.99], [-1.4, 1.98, 37.99], [-0.01, 1.5, 35.98], [-5.83, -1.86, 35.98], [-1.12, 0.54, 33.98], [-0.29, 2.94, 33.98], [-5.58, -3.35, 31.96], [-1.38, 1.99, 31.94], [-0.03, 1.48, 29.72], [-5.88, -1.92, 30.01], [-1.36, 0.64, 27.65], [-0.2, 3.07, 27.75]], "largest_force_eV_per_A": 0.054}, "run_times": ["structure search with the learned potential PET-MAD and D3 (198 atoms): 457 s on 16 vCPUs (AMD EPYC).", "r²SCAN+rVV10 potentials and edges of a bulk crystal in our DFT code (18 atoms): 10 s on 16 vCPUs (AMD EPYC).", "HSE06 band edges of a bulk crystal in our DFT code (18 atoms): 8 s on 16 vCPUs (AMD EPYC).", "r²SCAN+rVV10 relaxation of a slab in our DFT code, 8 runs (72 to 198 atoms): 68 to 2,513 s each on 16 vCPUs (AMD EPYC, Intel Xeon).", "r²SCAN+rVV10 single point of a slab in our DFT code, 2 runs (198 atoms): 359 to 1,188 s each on 60 vCPUs (AMD EPYC, Intel Xeon).", "r²SCAN+rVV10 single point of a slab in our DFT code, 3 runs (72 to 126 atoms): 73 to 302 s each on 16 vCPUs (AMD EPYC, Intel Xeon)."]}